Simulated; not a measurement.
{"property": "segregation of a dopant, solute or vacancy to a planar fault", "host": "Ru", "host_structure": "hcp", "fault": "coherent twin boundary on (1 0 -1 2)", "guest": "Ta on a site of Ru", "series": ["Guests on sites of Ru at the coherent twin boundary on (1 0 -1 2) in hcp Ru"], "definition": "A segregation energy is that of the cell with the guest at a site, less that with it at the reference, 8.2 Å from the fault's middle. A negative one means that the fault binds the guest. The crystal is mirrored across the boundary.", "method": "r²SCAN, with plane waves and PAW, in a fixed periodic cell of 264 sites, in which the faults lie 17 Å apart and the guest 10.3 Å from its images. The learned potential PET-MAD, which knows no charge, relaxed 15 starts, with the guest or its neighbours pushed off each site. r²SCAN relaxed every atom, from each ideal site, keeping each start's symmetry. The plane waves faded out smoothly about a cutoff of 450 eV, with Gaussian smearing of 0.2 eV, and energies are taken to zero width. It was relaxed on 3×3×1 k-points, and its energy is on 6×6×2. The DFT code's search for lower electronic states ran on each final structure, on the coarser mesh, and included magnetic ones. PBEsol and RPBE repeated the main sites as single points on r²SCAN's structures, at 360 and 360 eV. The structures were scaled by 0.996 for PBEsol and 1.011 for RPBE, which brings the pure host to that functional's own volume. There is no spin–orbit coupling, and no vibration or temperature. Neighbours are listed out to 3.22 Å, or to 1.22 times the nearest one's distance if that is more.", "known_errors": "These segregation energies haven't been checked against measurements. Wider or longer cells, or denser k-meshes, moved the energies of ten substitutional solutes in nonmagnetic elemental metals by 0.005 eV (5%) on average, and at most by 0.02. Larger cells weren't tried in compounds. A search with three times the starts and no symmetry changed one of 13 cases drawn at random, none of them an interstitial, by over 0.01 eV. That was Ni in TiN, by 0.06, which can leave its site in several directions. A metal's expansion is an estimate, corrected by the finer mesh's stress and a guessed stiffness, and can differ by 0.05 Å from its relaxed structure's.", "segregation_energy_on_the_tighter_site_in_the_fault's_middle_plane_eV": {"r2SCAN": 0.092, "PBEsol": 0.12, "RPBE": 0.108}, "agreement": "The methods agree on the sign. They span 0.028, or 26% of their mean size.", "lowest_site_near_the_fault": {"height_ang": 0.0, "segregation_energy_eV": {"r2SCAN": -0.542, "PBEsol": -0.583, "RPBE": -0.502}}, "sites": [{"height_ang": 0.0, "segregation_energy_eV": {"r2SCAN": 0.092, "PBEsol": 0.12, "RPBE": 0.108}, "r2SCAN": {"without_the_guest": {"neighbours_ang": "4 Ru at 2.530, 1 Ru at 2.589, 4 Ru at 2.641, 2 Ru at 2.704", "bader_charge_e": -0.01}, "neighbours_ang": "4 Ru at 2.554, 1 Ru at 2.644, 4 Ru at 2.670, 2 Ru at 2.789", "move_off_the_site_ang": 0.0, "bader_charge_e": 1.35, "segregation_on_the_coarser_mesh_eV": 0.093}}, {"height_ang": 0.0, "segregation_energy_eV": {"r2SCAN": -0.542, "PBEsol": -0.583, "RPBE": -0.502}, "r2SCAN": {"without_the_guest": {"neighbours_ang": "1 Ru at 2.589, 4 Ru at 2.669, 2 Ru at 2.704, 4 Ru at 2.928, 2 Ru at 2.934", "bader_charge_e": 0.01}, "neighbours_ang": "1 Ru at 2.601, 2 Ru at 2.694, 4 Ru at 2.747, 4 Ru at 2.931, 2 Ru at 2.949", "move_off_the_site_ang": 0.01, "bader_charge_e": 1.41, "segregation_on_the_coarser_mesh_eV": -0.536}}, {"height_ang": -1.31, "segregation_energy_eV": {"r2SCAN": -0.204}, "r2SCAN": {"without_the_guest": {"neighbours_ang": "1 Ru at 2.619, 2 Ru at 2.641, 2 Ru at 2.647, 2 Ru at 2.669, 2 Ru at 2.704, 2 Ru at 2.715, 1 Ru at 2.802", "bader_charge_e": -0.01}, "neighbours_ang": "2 Ru at 2.643, 1 Ru at 2.681, 4 Ru at 2.704, 2 Ru at 2.748, 2 Ru at 2.762, 1 Ru at 2.894", "move_off_the_site_ang": 0.07, "bader_charge_e": 1.39, "segregation_on_the_coarser_mesh_eV": -0.21}}, {"height_ang": -7.66, "segregation_energy_eV": {"r2SCAN": 0.005}, "r2SCAN": {"without_the_guest": {"neighbours_ang": "3 Ru at 2.635, 2 Ru at 2.644, 1 Ru at 2.652, 4 Ru at 2.704, 2 Ru at 2.709", "bader_charge_e": 0.0}, "neighbours_ang": "3 Ru at 2.668, 2 Ru at 2.682, 1 Ru at 2.688, 6 Ru at 2.737", "move_off_the_site_ang": 0.0, "bader_charge_e": 1.4, "segregation_on_the_coarser_mesh_eV": 0.013}}, {"height_ang": -8.18, "role": "the reference", "stands_at_eV": 0.0, "r2SCAN": {"without_the_guest": {"neighbours_ang": "4 Ru at 2.637, 2 Ru at 2.654, 2 Ru at 2.697, 2 Ru at 2.704, 2 Ru at 2.709", "bader_charge_e": 0.0}, "neighbours_ang": "3 Ru at 2.672, 1 Ru at 2.678, 2 Ru at 2.688, 4 Ru at 2.735, 2 Ru at 2.738", "move_off_the_site_ang": 0.0, "bader_charge_e": 1.4}}], "relaxation_volume_at_the_reference_from_the_cell's_pressure_r2SCAN_ang3": 4.0, "clean_fault_r2SCAN": {"energy_mJ_per_m2": 981, "expansion_along_the_normal_ang": 0.09, "volume_for_each_site_ang3": 13.57}, "perfect_crystal_r2SCAN": {"space_group": "P6_3/mmc (194)", "unstrained_cell_to_which_the_indices_refer": {"a_ang": 2.704, "b_ang": 2.704, "c_ang": 4.263, "alpha": 90.0, "beta": 90.0, "gamma": 120.0}, "bulk_modulus_at_fixed_shape_and_sites_GPa": 338}, "structures_r2SCAN": {"about": "The atoms are those nearest the guest, in Å from it, with z along the fault's normal.", "cell_ang": [[8.113, -6.333, 0.0], [8.113, 6.333, 0.0], [0.0, 0.0, 34.85]], "at_a_height_of_0.0_ang": ["Ta 0.000 0.000 0.000", "Ru -1.382 -0.885 -1.958", "Ru -1.382 -0.885 1.958", "Ru 1.382 -0.885 -1.958", "Ru 1.382 -0.885 1.958", "Ru 0.000 -2.644 0.000", "Ru -1.370 1.874 -1.319", "Ru -1.370 1.874 1.319", "Ru 1.370 1.874 -1.319", "Ru 1.370 1.874 1.319", "Ru 2.789 0.004 0.000", "Ru -2.789 0.004 0.000", "Ru 0.000 0.862 -3.437", "Ru 0.000 0.862 3.437", "Ru 2.692 -2.584 0.000", "Ru -2.692 -2.584 0.000", "Ru 0.000 3.732 0.000", "Ru 0.000 -2.872 -2.914", "Ru 0.000 -2.872 2.914", "Ru -2.703 0.873 -3.458", "Ru -2.703 0.873 3.458", "Ru 2.703 0.873 -3.458", "Ru 2.703 0.873 3.458", "Ru 0.000 3.451 -2.923", "Ru 0.000 3.451 2.923", "Ru 4.065 -0.890 -1.964", "Ru 4.065 -0.890 1.964", "Ru -4.065 -0.890 -1.964", "Ru -4.065 -0.890 1.964", "Ru -2.712 3.755 0.000"], "at_the_reference": ["Ta 0.000 0.000 0.000", "Ru 0.000 2.617 0.527", "Ru -1.373 0.865 2.124", "Ru 1.373 0.865 2.124", "Ru 0.000 -0.281 -2.663", "Ru 1.369 -2.045 -1.081", "Ru -1.369 -2.045 -1.081", "Ru 1.360 -1.766 1.580", "Ru -1.360 -1.766 1.580", "Ru 2.737 0.006 -0.008", "Ru -2.737 0.006 -0.008", "Ru -1.376 1.742 -1.603", "Ru 1.376 1.742 -1.603", "Ru 0.000 -0.868 3.648", "Ru -2.701 2.582 0.520", "Ru 2.701 2.582 0.520", "Ru 2.700 -0.282 -2.624", "Ru -2.700 -0.282 -2.624", "Ru 0.000 -3.744 0.520", "Ru 0.000 2.860 3.152", "Ru 0.000 -2.863 -3.159", "Ru 2.706 -0.870 3.660", "Ru -2.706 -0.870 3.660", "Ru -1.350 4.316 -1.066", "Ru 1.350 4.316 -1.066", "Ru -4.056 0.854 2.105", "Ru 4.056 0.854 2.105", "Ru 2.705 -3.754 0.519", "Ru -2.705 -3.754 0.519", "Ru 4.059 -2.024 -1.074"]}, "run_times": ["r²SCAN relaxation of the perfect crystal, in the DFT code (2 atoms): 19 s on 8 vCPUs (AMD EPYC).", "a search of a boundary's structures on the learned potential PET-MAD (44 atoms): 78 s on 16 vCPUs (AMD EPYC).", "r²SCAN relaxation of a fault, with single points of it and of the perfect crystal, in the DFT code (44 atoms): 1,285 s on 16 vCPUs (AMD EPYC).", "a search of a guest's sites and forms on the learned potential PET-MAD (264 atoms): 93 s on 16 vCPUs (AMD EPYC).", "r²SCAN runs of the wide cell without a guest, in the DFT code, 2 runs (264 atoms): 305 to 813 s each on 16 vCPUs (AMD EPYC).", "r²SCAN relaxation and single point of a guest at one site, in the DFT code, 5 runs (264 atoms): 189 to 218 s each on one H200.", "PBEsol search for the perfect crystal's volume, in the DFT code (2 atoms): 7 s on 8 vCPUs (AMD EPYC).", "PBEsol single points on r²SCAN's structures, in the DFT code, 3 runs (264 atoms): 1,316 to 4,214 s each on 32 vCPUs (AMD EPYC, Intel Xeon).", "RPBE search for the perfect crystal's volume, in the DFT code (2 atoms): 9 s on 8 vCPUs (AMD EPYC).", "RPBE single points on r²SCAN's structures, in the DFT code, 3 runs (264 atoms): 2,157 to 2,714 s each on 32 vCPUs (AMD EPYC)."]}